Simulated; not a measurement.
{"title": "Diffusion of Cl through θ-TaN, as an interstitial", "series": ["Cl in conducting nitrides, between the sites", "Light impurities in θ-TaN, between the sites"], "method": "Plane-wave PAW DFT in VASP 6.6.1, in a neutral periodic cell of the ideal crystal, of fixed size, with no spin–orbit coupling. The supercells have no spin, though PBEsol tested the guest's main structures for a moment. The learned potentials PET-OMat-S 1.0 and PET-MAD-S 1.6 proposed structures and shaped the optimiser's steps, and give none of the values. r²SCAN relaxed them with quicker settings: a coarse 2×2×2 k-mesh, a smearing of 0.2 eV, a cutoff of 400 eV, and softer PAW datasets, some with fewer semicore shells. Those also gave the guest's force constants, by central differences with the host held still. Its final energies are single points at 500 eV, with the recommended or harder datasets, on a 5×5×5 mesh in the coarse mesh's density (Harris's energy), extrapolated from a smearing of 0.1 eV to none. For those each structure was given any symmetry that it had within 0.1 Å, and stretched to those datasets' lattice, which was relaxed at 800 eV. r²SCAN+rVV10, PBEsol and RPBE gave single points at those structures on the coarse mesh, stretched to each one's own lattice (for r²SCAN+rVV10 only to first order, by the pressure), and take r²SCAN's correction for the mesh and its force constants. Each relaxed its own gases and elements.", "search": "Between them the potentials found 31 forms and tried 227 paths. r²SCAN's runs on those that could matter numbered 63 for single points, 1 for relaxations and 9 for searches for saddles. Each new saddle that converged was followed down to its ends. Twenty random cases were searched again, harder and from another seed but with the same potentials. They gave no path that was over 0.02 eV (1%) lower. The guest may push out a host atom that stays near, but the crystal has no other defect. In a real film, grain boundaries are often much faster than the lattice.", "definitions": "A migration barrier is the highest saddle of the lowest path found on which the guest can travel without end in those directions, over its lowest form. Directions are on the conventional cell's three axes. The diffusivity is a lone interstitial's, from harmonic transition-state theory for each hop found, summed over the crystal's network of them. It counts only the guest's own vibrations, and leaves out the host's, tunnelling, recrossing, expansion, melting and changes of phase. The theory fails where a barrier is under a few kT, and an error of 0.1 eV is 0.75 decades at 400 °C. The activation energy and D₀ are those of the tangent to ln D against 1/kT. The permeability is the interstitials' steady flux times a film's thickness, with 1 bar of each named gas on one side and no guest on the other. It assumes a dilute solution, surfaces in equilibrium with the gases, and that no compound of the guest forms, so under a reactive gas it's only a coefficient, to be scaled down to the guest's real activity. A relaxation volume is the defect's swelling of the crystal at a fixed shape: the rise in the cell's pressure times its volume, over the bulk modulus for an even scaling of the perfect crystal. A free crystal's can differ much where the crystal is anisotropic or its atoms shift under pressure, and a small one even in sign. The strain energy is roughly what the even swelling would release, and hasn't been taken off.", "known_errors": "We found no sound measurement for this sort of guest and host, so these values are unchecked. In tests, a still finer mesh moved barriers by up to 0.04 eV (3%) in eight cases, harder datasets at 600 eV by up to 0.01 eV (1%) in six, and a self-consistent density by as much in five. The fine mesh's own correction can be 0.2 eV (about 10%), so the path that the coarse one chose may not be quite the lowest. The cell's size wasn't tested. Relaxation volumes come from the coarse mesh, and were up to 12% off for five interstitials, and probably about 20% for copper's vacancy, though one doubtful test gave 50%. A hop that seemed to lie well under the highest had only one single point, which can miss its top.", "doubts": ["Some of these results are doubtful; see the notes after them."], "host": {"name": "θ-TaN", "structure": "WC type", "space_group": "P-6m2 (187)", "r²SCAN lattice constants, Å": [2.94, 2.94, 2.888], "r²SCAN bulk modulus, under a uniform stretch with no relaxation, GPa": 361, "supercell": "128 sites, about 12 Å or more from their images", "formation energy, eV per atom": {"r²SCAN": -1.31, "r²SCAN+rVV10": -1.39, "PBEsol": -1.33, "RPBE": -0.95}, "r²SCAN mean Bader charges, e": {"Ta": 1.62, "N": -1.62}}, "traps": "In r²SCAN, the N vacancy binds this guest by 8.56 eV. In r²SCAN, the Ta vacancy binds this guest by 5.71 eV. With vacancies in equilibrium, r²SCAN has at most about 10^-25 of the guests as interstitials at 400 °C. So a measured diffusivity would be that much lower, unless the guest moves faster with vacancies, which wasn't calculated. Such traps lower the effective diffusivity, but not the steady permeation by interstitials.", "values": {"migration barrier along [0 0 1], eV": {"static": {"r²SCAN": 4.13, "r²SCAN+rVV10": 4.11, "PBEsol": 3.55, "RPBE": 3.62}, "with zero-point energies": {"r²SCAN": 4.12, "r²SCAN+rVV10": 4.1, "PBEsol": 3.53, "RPBE": 3.6}}, "migration barrier in all three dimensions, eV": {"static": {"r²SCAN": 4.6, "r²SCAN+rVV10": 4.59, "PBEsol": 4.13, "RPBE": 4.21}, "with zero-point energies": {"r²SCAN": 4.58, "r²SCAN+rVV10": 4.57, "PBEsol": 4.11, "RPBE": 4.19}}, "agreement": "r²SCAN, r²SCAN+rVV10, PBEsol and RPBE put the lowest static barrier from 3.55 to 4.13 eV, a spread of 14% of r²SCAN's value.", "diffusivity in the fastest direction": {"direction, in r²SCAN at 400 °C": "along [0 0 1]", "log₁₀ D, with D in m²/s": {"100 °C": {"r²SCAN": -62.7, "r²SCAN+rVV10": -62.4, "PBEsol": -54.7, "RPBE": -55.6}, "400 °C": {"r²SCAN": -37.8, "r²SCAN+rVV10": -37.6, "PBEsol": -33.4, "RPBE": -33.9}, "800 °C": {"r²SCAN": -26.2, "r²SCAN+rVV10": -26.1, "PBEsol": -23.5, "RPBE": -23.8}}, "activation energy at 400 °C, eV": {"r²SCAN": 4.13, "r²SCAN+rVV10": 4.11, "PBEsol": 3.55, "RPBE": 3.61}, "log₁₀ D₀ at 400 °C, with D₀ in m²/s": {"r²SCAN": -6.8, "r²SCAN+rVV10": -6.8, "PBEsol": -6.8, "RPBE": -6.8}}, "diffusivity in the slowest direction": {"direction, in r²SCAN at 400 °C": "within the (0 0 1) plane", "log₁₀ D, with D in m²/s": {"100 °C": {"r²SCAN": -68.6, "r²SCAN+rVV10": -68.5, "PBEsol": -62.2, "RPBE": -63.3}, "400 °C": {"r²SCAN": -41.0, "r²SCAN+rVV10": -40.9, "PBEsol": -37.4, "RPBE": -38.0}, "800 °C": {"r²SCAN": -28.2, "r²SCAN+rVV10": -28.1, "PBEsol": -25.9, "RPBE": -26.3}}, "activation energy at 400 °C, eV": {"r²SCAN": 4.59, "r²SCAN+rVV10": 4.58, "PBEsol": 4.12, "RPBE": 4.2}, "log₁₀ D₀ at 400 °C, with D₀ in m²/s": {"r²SCAN": -6.6, "r²SCAN+rVV10": -6.6, "PBEsol": -6.6, "RPBE": -6.6}}, "log₁₀ of the permeability in the fastest direction, in atoms m⁻¹ s⁻¹": {"under Cl₂": {"100 °C": {"r²SCAN": -162.5, "r²SCAN+rVV10": -160.9, "PBEsol": -151.2, "RPBE": -155.2}, "400 °C": {"r²SCAN": -82.3, "r²SCAN+rVV10": -81.4, "PBEsol": -76.0, "RPBE": -78.3}, "800 °C": {"r²SCAN": -45.1, "r²SCAN+rVV10": -44.5, "PBEsol": -41.2, "RPBE": -42.6}}, "under HCl and H₂": {"100 °C": {"r²SCAN": -175.8, "r²SCAN+rVV10": -174.1, "PBEsol": -164.0, "RPBE": -167.6}, "400 °C": {"r²SCAN": -89.9, "r²SCAN+rVV10": -88.9, "PBEsol": -83.3, "RPBE": -85.4}, "800 °C": {"r²SCAN": -50.0, "r²SCAN+rVV10": -49.4, "PBEsol": -45.9, "RPBE": -47.1}}}}, "the lowest form, in r²SCAN": {"form": "The guest is on a site of N, 0.14 Å from its centre. An atom of N (2.3 Å from the guest) lies off the sites, or shares one.", "guest's nearest atoms' distances, Å": {"Ta": [2.25, 2.33, 2.34, 2.34, 2.5, 2.5], "N": [2.3, 2.84, 2.87, 2.87]}, "guest's Bader charge, e": -0.91, "guest's Bader volume, Å³": 12.9, "quanta of the guest's vibrations, meV": [50, 57, 60], "relaxation volume, Å³": 20.0, "strain energy of the fixed cell, eV": 0.33, "atoms around the guest (x y z from it, Å)": "Ta -1.48 0.86 -1.45; N 1.52 -0.88 1.49; Ta -1.45 0.84 1.62; Ta 0.10 -1.86 -1.42; Ta 1.66 0.84 -1.42; Ta -0.01 -1.93 1.60; Ta 1.67 0.97 1.60; N 0.09 -0.05 -2.83; N -2.87 -0.04 0.09; N -1.40 2.50 0.09; N -1.39 -2.63 0.07; N 1.58 2.52 0.07; N -0.02 0.01 3.10; N 3.15 0.02 -0.02; N 1.56 -2.74 -0.02"}, "the highest saddle for travel along [0 0 1], in r²SCAN": {"on a hop in which": "the guest moves 0.91 Å", "form": "The guest lies 1.67 Å from the nearest site, which is one of N.", "guest's nearest atoms' distances, Å": {"N": [2.1, 2.12, 2.12], "Ta": [2.31, 2.31, 2.33, 2.33, 2.33, 2.33]}, "guest's Bader charge, e": -0.96, "guest's Bader volume, Å³": 11.1, "quanta of the guest's vibrations across the path, meV": [67, 68], "relaxation volume, Å³": 19.1, "strain energy of the fixed cell, eV": 0.3, "atoms around the guest (x y z from it, Å)": "N -1.81 1.05 0.21; N 1.86 1.01 -0.09; N 0.06 -2.11 -0.09; Ta -1.51 -0.99 -1.44; Ta 0.10 1.80 -1.44; Ta -1.59 -0.85 1.47; Ta -0.06 1.80 1.47; Ta 1.58 -0.91 1.44; Ta 1.59 -0.92 -1.44; N -1.44 0.83 -2.84; N 1.50 0.84 2.87; N 0.02 -1.72 2.87; N 1.53 0.85 -2.87; N 0.03 -1.75 -2.87; N -1.49 0.86 2.91; N -2.94 -1.73 0.01; N 0.03 3.41 0.01; N 3.00 -1.73 0.01"}, "the highest saddle for travel in all three dimensions, in r²SCAN": {"on a hop in which": "the guest moves 0.98 Å", "form": "The guest lies 0.83 Å from the nearest site, which is one of N. Site with no atom of its own within 0.7 Å: N (0.8 Å from the guest). An atom of N (1.6 Å from the guest) lies off the sites, or shares one.", "guest's nearest atoms' distances, Å": {"N": [1.61]}, "guest's Bader charge, e": -0.52, "guest's Bader volume, Å³": 11.0, "quanta of the guest's vibrations across the path, meV": [51, 75], "relaxation volume, Å³": 19.4, "strain energy of the fixed cell, eV": 0.31, "atoms around the guest (x y z from it, Å)": "N 1.53 0.09 0.50; Ta -0.93 1.30 -1.39; Ta 0.76 -1.62 -1.29; Ta -0.82 1.15 1.78; N -2.34 0.27 0.27; Ta 0.86 -1.51 1.76; N -0.76 -2.40 0.24; Ta 2.29 1.07 -1.19; N 0.74 0.24 -2.69; Ta -2.23 -1.45 -1.20; N -0.76 2.83 0.25; Ta -2.20 -1.45 1.70; Ta 2.36 1.19 1.84; N 0.78 0.26 3.18; N 2.26 -2.37 0.25"}, "path": {"about": "These hops can be repeated without end, with any steps between forms that differ by under 0.35 Å, which are taken to have no barrier and aren't listed. Energies here are r²SCAN's with the quicker settings, which can be 0.1 eV or more off, over form A, which is the lowest. A form with no energy wasn't fully relaxed in DFT, and its shape may be a learned potential's. A is in none of these hops, so the barrier includes their forms' height over it, and reaching them from A may cost more.", "forms": {"A": {"energy, eV": 0.0, "form": "The guest is on a site of N, 0.14 Å from its centre. An atom of N (2.3 Å from the guest) lies off the sites, or shares one.", "guest's nearest atoms' distances, Å": {"Ta": [2.25, 2.33, 2.34, 2.34, 2.5, 2.5], "N": [2.3, 2.84, 2.87, 2.87]}}, "B": {"energy, eV": null, "form": "The guest lies 1.71 Å from the nearest site, which is one of N.", "guest's nearest atoms' distances, Å": {"N": [2.14, 2.15, 2.15], "Ta": [2.18, 2.18, 2.2, 2.55, 2.55, 2.58]}}}, "hops": [{"from": "B", "to": "B", "top, eV": null, "note": "No saddle was shown to join these forms. The path is a learned potential's or a straight one, which DFT checked only by single points."}, {"from": "B", "to": "B", "in which": "the guest moves 0.91 Å", "top, eV": 4.12}]}, "notes_on_the_results": {"doubts": ["The fixed cell holds 0.33 eV of strain with the lowest interstitial, and in a larger one its energy would probably be lower by half of that or more.", "The fixed cell holds 0.30 eV of strain with the highest saddle, and in a larger one its energy would probably be lower by half of that or more.", "The fixed cell holds 0.31 eV of strain with the highest saddle of a further direction, and in a larger one its energy would probably be lower by half of that or more.", "So high a barrier has many rival paths, and may be too high."]}, "run_times": ["a perfect crystal, relaxed in r²SCAN in VASP, 3 runs (1 to 2 atoms): 60 to 240 s each on 32 vCPUs (AMD EPYC, Intel Xeon).", "a perfect crystal, relaxed in PBEsol in VASP, 2 runs (1 to 2 atoms): 65 to 66 s each on 32 vCPUs (AMD EPYC, Intel Xeon).", "a perfect crystal, relaxed in RPBE in VASP, 2 runs (1 to 2 atoms): 53 to 106 s each on 32 vCPUs (AMD EPYC).", "a perfect crystal, relaxed in r²SCAN+rVV10 in VASP, 2 runs (1 to 2 atoms): 73 to 127 s each on 32 vCPUs (AMD EPYC).", "a reference gas, relaxed in r²SCAN in VASP, with its vibrations, 4 runs (2 atoms): 197 to 351 s each on 16 vCPUs (AMD EPYC).", "a reference gas, relaxed in PBEsol in VASP, with its vibrations, 4 runs (2 atoms): 118 to 195 s each on 16 vCPUs (AMD EPYC).", "a reference gas, relaxed in RPBE in VASP, with its vibrations, 4 runs (2 atoms): 90 to 185 s each on 16 vCPUs (AMD EPYC).", "a reference gas, relaxed in r²SCAN+rVV10 in VASP, with its vibrations, 4 runs (2 atoms): 550 to 1,448 s each on 16 vCPUs (AMD EPYC).", "single points in r²SCAN and r²SCAN+rVV10 in VASP, with Bader charges by critic2, and r²SCAN's levels on the fine mesh, 6 runs (128 to 129 atoms): 2,767 to 7,548 s each on 32 vCPUs (AMD EPYC, Intel Xeon).", "a PBEsol single point in VASP, on the coarse mesh, 6 runs (128 to 129 atoms): 587 to 1,090 s each on 16 vCPUs (AMD EPYC).", "a RPBE single point in VASP, on the coarse mesh, 6 runs (128 to 129 atoms): 949 to 1,156 s each on 16 vCPUs (AMD EPYC, Intel Xeon).", "a search for forms and paths with the learned potential PET-OMat-S 1.0, which only proposes structures (129 atoms): 4,618 s on 8 vCPUs (AMD EPYC).", "a search for forms and paths with the learned potential PET-MAD-S 1.6, which only proposes structures (129 atoms): 3,292 s on 8 vCPUs (AMD EPYC).", "the choice of the next runs, with any further paths from the learned potential PET-OMat-S 1.0, 16 runs: 2 to 84 s each on 4 vCPUs (AMD EPYC, Intel Xeon).", "a r²SCAN single point in VASP, to screen a proposed structure, 63 runs (129 atoms): 525 to 1,408 s each on 16 vCPUs (AMD EPYC, Intel Xeon).", "a r²SCAN relaxation in VASP, with the guest's force constants (129 atoms): 2,125 s on 32 vCPUs (AMD EPYC).", "a r²SCAN search for a saddle in VASP, with the guest's force constants and a descent to its ends, 8 runs (129 atoms): 2,408 to 6,304 s each on 32 vCPUs (AMD EPYC, Intel Xeon).", "a r²SCAN search for a saddle in VASP, from an elastic band, with the guest's force constants and a descent to its ends (129 atoms): 7,088 s on 32 vCPUs (AMD EPYC).", "PBEsol single points in VASP, with and without spin, 2 runs (129 atoms): 1,499 to 1,758 s each on 16 vCPUs (AMD EPYC)."]}